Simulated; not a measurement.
{"material": "R-3m MgAl₂Se₄(0001) on P4₂/mnm MgF₂(110)", "family": "junctions of semiconductors and insulators", "design": {"substrate": "MgF2", "film": "MgAl2Se4", "fit": 1}, "method": "One abrupt interface between two stoichiometric slabs in vacuum, at 0 K, with the film strained to the substrate. Indices are on the axes of each space group's standard setting. Each crystal was relaxed beforehand in r²SCAN+rVV10 in VASP. The learned potential PET-MAD ranked its faces and endings, and with D3 chose the arrangement, and but for magnetic metals and some other magnets set the film's thinning and inner displacements and each slab's far face, which DFT holds as they are. r²SCAN+rVV10 in our DFT code (PAW, 480 eV, dipole correction) relaxed up to 6 Å on each side of the interface, and the same atoms of each slab alone, for up to three pairs of endings. The values are those of the pair with the highest work of separation less the cost of its two cuts, which is the potential's less what the bare slabs gain in DFT. Band edges are those of the unstrained bulk crystals in HSE06, plus any spin–orbit shift from r²SCAN in VASP, lined up by the atoms' potentials in each slab's middle, and followed to the interface along any field there.", "check_against_measurements": {"summary": "The valence offsets were compared with published measurements on 103 pairs, whatever face was measured, and the conduction offsets on 40, many of them derived from measured gaps. They were 0.91 and 0.93 eV off (root mean square). Half of the valence offsets were within 0.38 eV, but 19 missed by over 1 eV, and the worst by 3.9 eV. Sorted afterwards, those with a face that is said to be made neutral by a partly filled plane, or with a warning of a field, did no better than predicting no change, and those with a gap of over 6 eV were about 1.2 eV off. The work and the dipole are unchecked. About a fifth of the library was added after this comparison: most of its magnets, ordered alloys and semimetals, every crystal of over 24 atoms, and those with Pr, Nd or a noble gas.", "properties": {"valence offset": {"bar": "missed, with a mean error in a change of 0.92 eV, against a bar of 0.35 and 1.76 for predicting no change", "least_change_taken_as_resolved": "0.95 eV"}, "conduction offset": {"bar": "missed, with a mean error in a change of 0.70 eV, against a bar of 0.35 and 1.42 for predicting no change", "least_change_taken_as_resolved": "0.95 eV"}}}, "known_limit": "Our DFT code often warns that a k-mesh, which is shifted off Γ, lacks the crystal's symmetry. For 107 bulk crystals with that warning, the HSE06 gaps were within 0.1 eV of VASP's. Its effect on the slabs is untested.", "warnings": ["Nothing tests how far the two crystals would react in time, or whether this interface could be grown. Other faces, endings or oxygen contents can give very different values."], "substrate": {"formula": "MgF2", "space_group": "P4_2/mnm", "lattice_lengths_A": [4.586, 4.586, 3.027], "face": "(110)", "cells_in_the_ending": 1, "outer_planes_before_relaxing": "F, Mg₂F₂ at 1.3 Å, F at 2.6 Å", "on_the_relaxed_bare_face": "each element's outermost atom lies at a depth of 0.0 Å for F and 1.1 Å for Mg", "hse06_gap_eV": 9.63, "r2scan_rvv10_gap_without_spin_orbit_coupling_eV": 8.14, "spin_orbit_coupling_included": false, "bare_ionisation_energy_eV": 11.37, "bare_electron_affinity_eV": 1.74}, "film": {"formula": "MgAl2Se4", "space_group": "R-3m", "lattice_lengths_A": [3.874, 3.874, 38.571], "face": "(0001)", "cells_in_the_ending": 1, "outer_planes_before_relaxing": "Se, Al at 1.1 Å", "on_the_relaxed_bare_face": "each element's outermost atom lies at a depth of 0.0 Å for Se, 1.0 Å for Al and 4.8 Å for Mg", "note": "The lattice lengths are the unstrained crystal's, and the bare levels the strained film's.", "hse06_gap_eV": 1.96, "r2scan_rvv10_gap_without_spin_orbit_coupling_eV": 1.75, "spin_orbit_coupling_included": true, "bare_ionisation_energy_eV": 5.42, "bare_electron_affinity_eV": 3.46}, "fit": "6 cells of MgAl₂Se₄(0001) on 4 of MgF₂(110), with [10-10] along [1-10], in 78.5 Å² and 228 atoms; the film is strained by +4.2% and −3.3% in the plane and +0.1% along its normal", "values": {"valence_offset_eV": 6.06, "conduction_offset_eV": -1.61, "work_of_separation_J_per_m2": 0.22, "shortest_distance_across_A": 3.03, "interface_dipole_eV": 0.11, "alignment": "straddling (type I), with the lower conduction edge in MgAl₂Se₄ and the higher valence edge in MgAl₂Se₄"}, "standard_errors": {}, "definitions": {"valence_offset_eV": "The film's valence edge less the substrate's.", "conduction_offset_eV": "The film's conduction edge less the substrate's.", "work_of_separation_J_per_m2": "The energy to part the interface into two relaxed slabs, with the film still strained.", "shortest_distance_across_A": "The shortest distance between an atom of the substrate and one of the film.", "interface_dipole_eV": "How far joining raises the film's levels against the substrate's, from where a common vacuum level puts them."}, "search": ["the learned potential PET-MAD, with D3's dispersion, relaxed 32 placings, and has a work of separation of 0.27 J/m² for this one", "MgF₂ ends, before relaxing and in one cell of its face, in F, Mg₂F₂ at 1.3 Å, F at 2.6 Å", "MgAl₂Se₄ ends, before relaxing and in one cell of its face, in Se, Al at 1.1 Å"], "other_endings": [], "bonding": "shortest distance across 3.03 Å (Se–F, the film's atom first); contacts within 1.17 times their covalent radii and 0.7 Å of both atoms' shortest: none", "structure": {"cell_A": [[0.0, 6.486, 0.0], [-12.107, 0.0, 0.0], [0.0, 0.0, 57.6]], "symbols": "F Mg Mg F F F F Mg Mg F F F F Mg Mg F F F F Mg Mg F F F F Mg Mg F F F F Mg Mg F F F F Mg Mg F F F F Mg Mg F F F F Mg Mg F F F F Mg Mg F F F F Mg Mg F F F F Mg Mg F F F F Mg Mg F F F F Mg Mg F F F F Mg Mg F F F F Mg Mg F F F F Mg Mg F F F F Mg Mg F F F F Mg Mg F F F F Mg Mg F F F F Mg Mg F F F F Mg Mg F F F F Mg Mg F F F F Mg Mg F F F Se Al Se Mg Se Al Se Se Al Se Mg Se Al Se Se Al Se Mg Se Al Se Se Al Se Mg Se Al Se Se Al Se Mg Se Al Se Se Al Se Mg Se Al Se Se Al Se Mg Se Al Se Se Al Se Mg Se Al Se Se Al Se Mg Se Al Se Se Al Se Mg Se Al Se Se Al Se Mg Se Al Se Se Al Se Mg Se Al Se", "substrate_atoms": 144, "positions_from_the_learned_potential_A": [[-9.08, 0.01, 6.95], [-9.08, 3.24, 8.36], [-7.57, 0.0, 8.1], [-7.56, 2.02, 8.15], [-7.56, 4.47, 8.14], [-9.08, 6.48, 9.51], [-9.08, 3.25, 10.27], [-9.08, 0.0, 11.48], [-7.57, 3.24, 11.56], [-7.57, 5.2, 11.52], [-7.57, 1.29, 11.52], [-9.08, 3.24, 12.81], [-9.08, 0.0, 13.5], [-9.08, 3.24, 14.78], [-7.57, 0.0, 14.78], [-7.57, 1.96, 14.78], [-7.57, 4.52, 14.78], [-9.08, 0.0, 16.06], [-9.08, 3.24, 16.74], [-9.08, 0.0, 18.02], [-7.57, 3.24, 18.02], [-7.57, 5.21, 18.02], [-7.57, 1.28, 18.02], [-9.08, 3.24, 19.3], [-9.08, 0.0, 19.98], [-9.08, 3.25, 21.29], [-7.57, 6.49, 21.23], [-7.57, 1.95, 21.3], [-7.56, 4.53, 21.28], [-9.08, 6.47, 22.54], [-9.08, 3.27, 23.28], [-9.08, 6.48, 24.44], [-7.57, 3.23, 24.66], [-7.57, 5.25, 24.69], [-7.56, 1.22, 24.62], [-9.08, 3.13, 25.82], [-6.06, 0.01, 6.95], [-6.05, 3.24, 8.36], [-4.54, 0.0, 8.1], [-4.54, 2.02, 8.15], [-4.54, 4.47, 8.14], [-6.06, 6.48, 9.51], [-6.05, 3.25, 10.27], [-6.05, 0.0, 11.48], [-4.54, 3.24, 11.56], [-4.54, 5.2, 11.52], [-4.54, 1.29, 11.52], [-6.05, 3.24, 12.81], [-6.05, 0.0, 13.5], [-6.05, 3.24, 14.78], [-4.54, 0.0, 14.78], [-4.54, 1.96, 14.78], [-4.54, 4.52, 14.78], [-6.05, 0.0, 16.06], [-6.05, 3.24, 16.74], [-6.05, 0.0, 18.02], [-4.54, 3.24, 18.02], [-4.54, 5.21, 18.02], [-4.54, 1.28, 18.02], [-6.05, 3.24, 19.3], [-6.05, 0.0, 19.98], [-6.05, 3.24, 21.29], [-4.54, 6.48, 21.23], [-4.54, 1.95, 21.28], [-4.54, 4.53, 21.29], [-6.05, 6.48, 22.54], [-6.05, 3.24, 23.27], [-6.05, 6.48, 24.45], [-4.54, 3.25, 24.66], [-4.54, 5.26, 24.62], [-4.53, 1.23, 24.69], [-6.05, 3.24, 25.82], [-3.03, 0.01, 6.95], [-3.02, 3.24, 8.36], [-1.52, 0.0, 8.1], [-1.51, 2.02, 8.15], [-1.51, 4.47, 8.14], [-3.03, 6.48, 9.51], [-3.03, 3.25, 10.27], [-3.03, 0.0, 11.48], [-1.51, 3.24, 11.56], [-1.51, 5.2, 11.52], [-1.51, 1.29, 11.52], [-3.03, 3.24, 12.81], [-3.03, 0.0, 13.5], [-3.03, 3.24, 14.78], [-1.51, 0.0, 14.78], [-1.51, 1.96, 14.78], [-1.51, 4.52, 14.78], [-3.03, 0.0, 16.06], [-3.03, 3.24, 16.74], [-3.03, 0.0, 18.02], [-1.51, 3.24, 18.02], [-1.51, 5.21, 18.02], [-1.51, 1.28, 18.02], [-3.03, 3.24, 19.3], [-3.03, 0.0, 19.98], [-3.03, 3.24, 21.29], [-1.51, 6.49, 21.23], [-1.51, 1.95, 21.29], [-1.52, 4.53, 21.29], [-3.03, 0.01, 22.54], [-3.03, 3.22, 23.28], [-3.03, 0.0, 24.44], [-1.51, 3.25, 24.66], [-1.51, 5.26, 24.62], [-1.52, 1.23, 24.69], [-3.03, 3.36, 25.82], [-0.0, 0.01, 6.95], [-12.1, 3.24, 8.36], [-10.6, 0.0, 8.1], [-10.59, 2.02, 8.15], [-10.59, 4.47, 8.14], [-0.0, 6.48, 9.51], [-0.0, 3.25, 10.27], [-12.11, 0.0, 11.48], [-10.59, 3.24, 11.56], [-10.59, 5.2, 11.52], [-10.59, 1.29, 11.52], [0.0, 3.24, 12.81], [0.0, 0.0, 13.5], [0.0, 3.24, 14.78], [-10.59, 0.0, 14.78], [-10.59, 1.96, 14.78], [-10.59, 4.52, 14.78], [0.0, 0.0, 16.06], [0.0, 3.24, 16.74], [0.0, 0.0, 18.02], [-10.59, 3.24, 18.02], [-10.59, 5.21, 18.02], [-10.59, 1.28, 18.02], [0.0, 3.24, 19.3], [0.0, 0.0, 19.98], [-0.0, 3.24, 21.29], [-10.59, 0.0, 21.23], [-10.59, 1.96, 21.3], [-10.6, 4.53, 21.28], [-12.11, 6.48, 22.54], [-12.1, 3.24, 23.27], [-12.11, 6.48, 24.45], [-10.59, 3.23, 24.66], [-10.59, 5.25, 24.69], [-10.6, 1.22, 24.62], [-12.11, 3.23, 25.82], [-9.05, 3.15, 50.65], [-7.04, 4.19, 49.6], [-7.03, 3.94, 47.32], [-9.05, 2.92, 45.89], [-9.05, 5.14, 44.46], [-7.04, 1.8, 42.17], [-9.05, 2.84, 41.13], [-9.05, 5.16, 37.78], [-9.05, 2.96, 36.74], [-9.05, 2.85, 34.45], [-7.04, 1.84, 33.02], [-7.04, 4.05, 31.58], [-7.04, 3.83, 29.28], [-7.05, 1.59, 28.31], [-0.98, 3.15, 50.65], [-11.07, 4.19, 49.6], [-11.07, 3.94, 47.32], [-0.98, 2.92, 45.89], [-0.98, 5.14, 44.46], [-11.07, 1.8, 42.17], [-0.98, 2.84, 41.13], [-0.98, 5.16, 37.78], [-0.98, 2.96, 36.74], [-0.98, 2.85, 34.45], [-11.07, 1.84, 33.02], [-11.07, 4.05, 31.58], [-11.07, 3.82, 29.28], [-11.07, 1.59, 28.31], [-11.07, 6.39, 50.65], [-9.05, 0.95, 49.6], [-9.05, 0.7, 47.32], [-11.07, 6.16, 45.89], [-11.07, 1.9, 44.46], [-9.05, 5.05, 42.17], [-11.07, 6.08, 41.13], [-11.07, 1.92, 37.78], [-11.07, 6.2, 36.74], [-11.07, 6.1, 34.45], [-9.05, 5.08, 33.02], [-9.05, 0.82, 31.63], [-9.06, 0.58, 29.35], [-9.06, 4.89, 28.28], [-5.02, 3.15, 50.65], [-3.0, 4.19, 49.6], [-3.0, 3.94, 47.32], [-5.02, 2.92, 45.89], [-5.02, 5.14, 44.46], [-3.0, 1.8, 42.17], [-5.02, 2.84, 41.13], [-5.02, 5.16, 37.78], [-5.02, 2.96, 36.74], [-5.02, 2.85, 34.45], [-3.0, 1.84, 33.02], [-3.0, 4.05, 31.57], [-3.0, 3.82, 29.27], [-3.01, 1.58, 28.32], [-3.0, 6.39, 50.65], [-0.98, 0.95, 49.6], [-0.98, 0.7, 47.32], [-3.0, 6.16, 45.89], [-3.0, 1.9, 44.46], [-0.98, 5.05, 42.17], [-3.0, 6.08, 41.13], [-3.0, 1.92, 37.78], [-3.0, 6.2, 36.74], [-3.0, 6.1, 34.45], [-0.98, 5.08, 33.02], [-0.98, 0.82, 31.62], [-0.98, 0.57, 29.35], [-0.98, 4.88, 28.28], [-7.04, 6.39, 50.65], [-5.02, 0.95, 49.6], [-5.02, 0.7, 47.32], [-7.04, 6.16, 45.89], [-7.04, 1.9, 44.46], [-5.02, 5.05, 42.17], [-7.04, 6.08, 41.13], [-7.04, 1.92, 37.78], [-7.04, 6.2, 36.74], [-7.04, 6.1, 34.45], [-5.02, 5.08, 33.02], [-5.02, 0.81, 31.62], [-5.03, 0.57, 29.35], [-5.02, 4.88, 28.27]], "relaxed_positions_A": [[-9.08, 0.01, 6.95], [-9.08, 3.24, 8.36], [-7.57, 0.0, 8.1], [-7.56, 2.02, 8.15], [-7.56, 4.47, 8.14], [-9.08, 6.48, 9.51], [-9.08, 3.25, 10.27], [-9.08, 0.0, 11.48], [-7.57, 3.24, 11.56], [-7.57, 5.2, 11.52], [-7.57, 1.29, 11.52], [-9.08, 3.24, 12.81], [-9.08, 0.0, 13.5], [-9.08, 3.24, 14.78], [-7.57, 0.0, 14.78], [-7.57, 1.96, 14.78], [-7.57, 4.52, 14.78], [-9.08, 0.0, 16.06], [-9.08, 3.24, 16.74], [-9.08, 0.0, 18.02], [-7.57, 3.24, 18.02], [-7.57, 5.21, 18.02], [-7.57, 1.28, 18.02], [-9.08, 3.24, 19.3], [-9.08, 0.0, 19.98], [-9.08, 3.25, 21.3], [-7.57, 6.49, 21.24], [-7.57, 1.96, 21.28], [-7.56, 4.53, 21.27], [-9.08, 6.47, 22.54], [-9.08, 3.27, 23.27], [-9.08, 6.48, 24.47], [-7.57, 3.23, 24.67], [-7.57, 5.25, 24.68], [-7.56, 1.22, 24.61], [-9.08, 3.12, 25.82], [-6.06, 0.01, 6.95], [-6.05, 3.24, 8.36], [-4.54, 0.0, 8.1], [-4.54, 2.02, 8.15], [-4.54, 4.47, 8.14], [-6.06, 6.48, 9.51], [-6.05, 3.25, 10.27], [-6.05, 0.0, 11.48], [-4.54, 3.24, 11.56], [-4.54, 5.2, 11.52], [-4.54, 1.29, 11.52], [-6.05, 3.24, 12.81], [-6.05, 0.0, 13.5], [-6.05, 3.24, 14.78], [-4.54, 0.0, 14.78], [-4.54, 1.96, 14.78], [-4.54, 4.52, 14.78], [-6.05, 0.0, 16.06], [-6.05, 3.24, 16.74], [-6.05, 0.0, 18.02], [-4.54, 3.24, 18.02], [-4.54, 5.21, 18.02], [-4.54, 1.28, 18.02], [-6.05, 3.24, 19.3], [-6.05, 0.0, 19.98], [-6.05, 3.24, 21.3], [-4.54, 6.48, 21.24], [-4.54, 1.96, 21.27], [-4.54, 4.53, 21.28], [-6.05, 6.49, 22.54], [-6.05, 3.24, 23.27], [-6.05, 6.48, 24.46], [-4.54, 3.25, 24.67], [-4.55, 5.26, 24.59], [-4.53, 1.23, 24.69], [-6.05, 3.25, 25.81], [-3.03, 0.01, 6.95], [-3.02, 3.24, 8.36], [-1.52, 0.0, 8.1], [-1.51, 2.02, 8.15], [-1.51, 4.47, 8.14], [-3.03, 6.48, 9.51], [-3.03, 3.25, 10.27], [-3.03, 0.0, 11.48], [-1.51, 3.24, 11.56], [-1.51, 5.2, 11.52], [-1.51, 1.29, 11.52], [-3.03, 3.24, 12.81], [-3.03, 0.0, 13.5], [-3.03, 3.24, 14.78], [-1.51, 0.0, 14.78], [-1.51, 1.96, 14.78], [-1.51, 4.52, 14.78], [-3.03, 0.0, 16.06], [-3.03, 3.24, 16.74], [-3.03, 0.0, 18.02], [-1.51, 3.24, 18.02], [-1.51, 5.21, 18.02], [-1.51, 1.28, 18.02], [-3.03, 3.24, 19.3], [-3.03, 0.0, 19.98], [-3.03, 3.24, 21.3], [-1.51, 6.48, 21.24], [-1.51, 1.96, 21.27], [-1.52, 4.53, 21.28], [-3.03, 0.02, 22.54], [-3.03, 3.21, 23.27], [-3.03, -0.0, 24.46], [-1.51, 3.25, 24.67], [-1.51, 5.26, 24.6], [-1.52, 1.23, 24.69], [-3.03, 3.37, 25.82], [-0.0, 0.01, 6.95], [-12.1, 3.24, 8.36], [-10.6, 0.0, 8.1], [-10.59, 2.02, 8.15], [-10.59, 4.47, 8.14], [-0.0, 6.48, 9.51], [-0.0, 3.25, 10.27], [-12.11, 0.0, 11.48], [-10.59, 3.24, 11.56], [-10.59, 5.2, 11.52], [-10.59, 1.29, 11.52], [0.0, 3.24, 12.81], [0.0, 0.0, 13.5], [0.0, 3.24, 14.78], [-10.59, 0.0, 14.78], [-10.59, 1.96, 14.78], [-10.59, 4.52, 14.78], [0.0, 0.0, 16.06], [0.0, 3.24, 16.74], [0.0, 0.0, 18.02], [-10.59, 3.24, 18.02], [-10.59, 5.21, 18.02], [-10.59, 1.28, 18.02], [0.0, 3.24, 19.3], [0.0, 0.0, 19.98], [-0.0, 3.24, 21.3], [-10.59, 0.0, 21.24], [-10.59, 1.96, 21.28], [-10.6, 4.53, 21.27], [-12.11, 6.49, 22.54], [-12.11, 3.24, 23.27], [-12.11, 6.48, 24.46], [-10.59, 3.23, 24.67], [-10.59, 5.25, 24.68], [-10.6, 1.22, 24.6], [-12.11, 3.24, 25.81], [-9.06, 3.14, 50.66], [-7.04, 4.18, 49.61], [-7.04, 3.93, 47.33], [-9.06, 2.91, 45.9], [-9.06, 5.14, 44.47], [-7.04, 1.8, 42.18], [-9.06, 2.84, 41.14], [-9.06, 5.15, 37.79], [-9.06, 2.95, 36.75], [-9.06, 2.85, 34.46], [-7.04, 1.83, 33.03], [-7.04, 4.05, 31.57], [-7.04, 3.84, 29.28], [-7.04, 1.59, 28.3], [-0.99, 3.14, 50.66], [-11.08, 4.18, 49.61], [-11.07, 3.93, 47.33], [-0.98, 2.91, 45.9], [-0.98, 5.14, 44.47], [-11.07, 1.8, 42.18], [-0.99, 2.84, 41.14], [-0.98, 5.15, 37.79], [-0.98, 2.95, 36.75], [-0.98, 2.85, 34.46], [-11.07, 1.83, 33.03], [-11.07, 4.05, 31.57], [-11.08, 3.84, 29.28], [-11.07, 1.59, 28.3], [-11.07, 6.39, 50.66], [-9.06, 0.94, 49.61], [-9.05, 0.69, 47.33], [-11.07, 6.16, 45.9], [-11.07, 1.9, 44.47], [-9.06, 5.04, 42.18], [-11.07, 6.08, 41.14], [-11.07, 1.91, 37.79], [-11.07, 6.19, 36.75], [-11.07, 6.09, 34.46], [-9.06, 5.07, 33.03], [-9.06, 0.81, 31.64], [-9.06, 0.58, 29.37], [-9.06, 4.91, 28.26], [-5.02, 3.14, 50.66], [-3.0, 4.18, 49.61], [-3.0, 3.93, 47.33], [-5.02, 2.91, 45.9], [-5.02, 5.14, 44.47], [-3.0, 1.8, 42.18], [-5.02, 2.84, 41.14], [-5.02, 5.15, 37.79], [-5.02, 2.95, 36.75], [-5.02, 2.85, 34.46], [-3.0, 1.83, 33.03], [-3.0, 4.05, 31.56], [-3.0, 3.83, 29.28], [-3.0, 1.58, 28.31], [-3.0, 6.39, 50.66], [-0.99, 0.94, 49.61], [-0.98, 0.69, 47.33], [-3.0, 6.16, 45.9], [-3.0, 1.9, 44.47], [-0.99, 5.04, 42.18], [-3.0, 6.08, 41.14], [-3.0, 1.91, 37.79], [-3.0, 6.19, 36.75], [-3.0, 6.09, 34.46], [-0.98, 5.07, 33.03], [-0.98, 0.81, 31.63], [-0.98, 0.58, 29.36], [-0.98, 4.9, 28.26], [-7.04, 6.39, 50.66], [-5.02, 0.94, 49.61], [-5.02, 0.69, 47.33], [-7.04, 6.16, 45.9], [-7.04, 1.9, 44.47], [-5.02, 5.04, 42.18], [-7.04, 6.08, 41.14], [-7.04, 1.91, 37.79], [-7.04, 6.19, 36.75], [-7.04, 6.09, 34.46], [-5.02, 5.07, 33.03], [-5.02, 0.81, 31.63], [-5.02, 0.58, 29.36], [-5.02, 4.9, 28.26]], "largest_force_eV_per_A": 0.064}, "run_times": ["structure search with the learned potential PET-MAD and D3 (228 atoms): 385 s on 16 vCPUs (AMD EPYC).", "r²SCAN+rVV10 potentials and edges of a bulk crystal in our DFT code, 2 runs (6 to 7 atoms): 3 to 10 s each on 16 vCPUs (AMD EPYC).", "HSE06 band edges of a bulk crystal in our DFT code, 2 runs (6 to 7 atoms): 5 to 10 s each on 16 vCPUs (AMD EPYC, Intel Xeon).", "r²SCAN+rVV10 relaxation of a slab in our DFT code, 3 runs (84 to 228 atoms): 98 to 1,562 s each on 16 vCPUs (Intel Xeon).", "r²SCAN+rVV10 single point of a slab in our DFT code, 3 runs (84 to 228 atoms): 120 to 694 s each on 16 vCPUs (Intel Xeon)."]}